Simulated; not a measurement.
{"material": "amorphous Ge₃₆Si₉Se₅₅", "family": "chalcogenide glasses", "design": {"Ge": 36, "As": 0, "Sb": 0, "Si": 9, "Ga": 0, "chalcogens": {"Se": 100}}, "nominal_atomic_percent": {"Ge": 36, "Si": 9, "Se": 55.0}, "method": "One small cell of this glass, which a learned potential quenched from the melt. r²SCAN-D3 in the DFT code relaxed the atoms without spin, in a cell whose volume the potential had set, and HSE06 was run on the result. A gap lies between a cell's highest filled and lowest empty levels at Γ. The gap without tail states leaves about four orbitals per hundred atoms out of each band. The formation energy is from the elements' crystals, with no correction. The quench is many orders of magnitude faster than any real melt's, and the glass has no hydrogen or pores, so a deposited film may be denser or lighter. This composition may crystallise or unmix when it is really melted. In tests r²SCAN-D3 lowered the potential's resting cells by 20 to 75 meV/atom, so the potential's structures are approximate.", "check_against_measurements": "None of these values has been checked against measurements.", "atoms_in_the_cell": {"Ge": 28, "Se": 43, "Si": 7}, "shows_crystalline_order": false, "formation_energy_ev_per_atom": -0.202, "r2scan_gap_ev": 0.9, "r2scan_gap_without_tail_states_ev": 1.586, "hse06_gap_ev": 1.25, "hse06_gap_without_tail_states_ev": 2.01, "relaxation": {"converged": true, "steps": 9, "energy_change_ev": -2.223, "largest_force_left_ev_per_angstrom": 0.054}, "structure_from_the_learned_potential": {"cubic_cell_side_angstrom": 12.973, "positions_angstrom": {"Ge": [[6.412, 2.064, 5.538], [0.488, 12.828, 5.066], [3.158, 0.085, 5.094], [9.493, 11.011, 1.413], [0.519, 6.298, 8.231], [3.957, 5.469, 5.59], [2.242, 3.461, 8.641], [1.93, 12.712, 0.709], [5.06, 0.659, 12.345], [10.698, 8.458, 12.508], [4.853, 12.628, 3.126], [12.895, 10.263, 10.424], [11.772, 12.028, 8.943], [8.184, 7.835, 6.411], [8.171, 3.911, 6.084], [6.582, 4.503, 11.784], [3.6, 8.003, 5.48], [4.676, 2.835, 8.972], [5.896, 8.003, 9.255], [6.495, 8.557, 3.445], [6.447, 7.9, 11.796], [4.879, 9.337, 7.19], [4.897, 0.125, 8.585], [11.17, 10.126, 3.258], [10.733, 0.652, 10.704], [3.138, 6.713, 10.737], [6.423, 10.252, 12.71], [11.648, 0.045, 12.9]], "Se": [[1.736, 4.69, 6.633], [6.842, 1.056, 3.464], [9.248, 10.455, 12.023], [12.783, 10.784, 12.827], [0.01, 10.919, 6.856], [9.731, 10.799, 8.42], [4.093, 9.069, 3.405], [1.181, 8.005, 5.387], [4.971, 6.261, 12.749], [12.325, 4.969, 4.087], [3.008, 5.306, 3.305], [10.02, 11.679, 4.778], [0.341, 1.595, 0.527], [4.006, 2.261, 5.83], [10.527, 8.154, 5.867], [10.24, 1.567, 7.204], [11.162, 2.987, 10.614], [8.699, 6.714, 11.816], [0.638, 1.705, 8.223], [7.022, 0.19, 7.147], [11.403, 5.03, 7.669], [7.516, 3.711, 8.544], [7.487, 3.964, 1.078], [3.927, 9.988, 0.126], [8.191, 7.507, 8.723], [0.304, 7.485, 1.809], [4.613, 5.961, 8.906], [4.499, 2.933, 11.466], [9.49, 6.923, 2.517], [5.715, 11.136, 10.015], [8.332, 0.674, 10.566], [7.128, 10.739, 2.166], [3.622, 11.606, 7.039], [2.782, 12.904, 11.166], [0.344, 11.391, 3.133], [1.262, 4.905, 10.357], [11.714, 8.213, 10.266], [2.234, 9.489, 9.76], [9.865, 0.385, 1.463], [7.046, 6.006, 5.345], [6.898, 9.811, 5.799], [3.886, 1.314, 1.507], [11.178, 4.569, 0.523]], "Si": [[11.673, 2.918, 8.421], [8.316, 1.58, 8.496], [3.649, 10.787, 11.003], [9.103, 5.5, 0.763], [11.579, 6.012, 2.227], [10.757, 10.365, 6.463], [1.074, 6.428, 3.712]]}}, "structure_relaxed_by_dft": {"cubic_cell_side_angstrom": 12.973, "positions_angstrom": {"Ge": [[6.446, 2.247, 5.611], [0.45, 12.741, 4.685], [3.444, 12.655, 4.683], [9.398, 11.13, 1.478], [0.672, 6.289, 8.157], [4.01, 5.097, 5.331], [2.354, 3.381, 8.63], [2.159, 12.655, 0.877], [5.14, 0.707, 12.195], [10.516, 8.431, 12.699], [5.459, 12.885, 3.098], [12.751, 10.205, 10.6], [11.582, 11.834, 9.141], [8.264, 7.746, 6.515], [8.349, 4.026, 6.078], [6.489, 4.548, 11.711], [3.592, 7.69, 5.421], [4.852, 3.071, 8.965], [5.988, 7.816, 9.279], [6.347, 8.813, 3.522], [6.313, 8.078, 11.875], [4.863, 8.996, 7.236], [4.898, 0.199, 8.428], [10.821, 9.826, 3.339], [10.953, 0.708, 10.733], [3.165, 6.72, 10.488], [6.164, 10.694, 12.445], [11.816, 0.137, 0.008]], "Se": [[1.862, 4.621, 6.601], [7.321, 1.261, 3.632], [9.242, 10.513, 12.114], [12.881, 10.892, 12.938], [12.682, 11.195, 6.992], [9.493, 10.868, 8.541], [3.972, 9.279, 3.664], [1.17, 7.897, 5.403], [4.799, 6.316, 12.547], [12.213, 4.916, 4.115], [2.874, 5.275, 3.131], [9.636, 11.47, 4.796], [0.521, 1.568, 0.8], [4.029, 1.959, 5.557], [10.618, 8.136, 6.11], [10.417, 1.459, 7.2], [11.511, 2.974, 10.547], [8.58, 6.822, 11.934], [0.797, 1.62, 8.07], [7.12, 0.38, 7.204], [11.544, 5.028, 7.704], [8.027, 3.907, 8.564], [7.146, 4.051, 1.107], [3.732, 9.882, 12.814], [8.296, 7.523, 8.833], [0.146, 7.385, 1.804], [4.72, 5.744, 8.759], [4.479, 3.032, 11.477], [9.309, 6.79, 2.712], [5.414, 10.999, 9.7], [8.554, 0.776, 10.588], [6.767, 10.962, 2.139], [3.886, 11.536, 6.818], [2.781, 0.1, 11.285], [0.157, 10.94, 3.24], [1.413, 4.875, 10.312], [11.806, 8.077, 10.577], [1.898, 9.936, 9.461], [9.941, 0.483, 1.435], [6.951, 6.037, 5.576], [6.904, 9.691, 5.996], [4.261, 1.31, 1.493], [10.9, 4.607, 0.518]], "Si": [[11.868, 2.885, 8.324], [8.549, 1.728, 8.512], [3.382, 10.904, 10.851], [8.821, 5.503, 0.88], [11.409, 5.952, 2.277], [10.524, 10.411, 6.562], [0.98, 6.356, 3.689]]}}, "run_times": ["a learned potential's quench at 0.5 K/ps in LAMMPS, 4 melts to a run, 4 runs (400 atoms): 8,137 to 8,272 s each on 4 vCPUs (AMD EPYC).", "a learned potential's quench of 6 small cells in LAMMPS (80 atoms): 290 s on 4 vCPUs (AMD EPYC).", "r²SCAN-D3 relaxation, 6 runs (78 to 80 atoms): 69 to 456 s each on 16 vCPUs (AMD EPYC, Intel Xeon).", "r²SCAN-D3 single point, 6 runs (78 to 80 atoms): 8 to 24 s each on 16 vCPUs (AMD EPYC, Intel Xeon).", "HSE06 single point, 6 runs (78 to 80 atoms): 25 to 59 s each on 16 vCPUs (AMD EPYC, Intel Xeon)."]}